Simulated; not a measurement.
{"material": "Pmn2₁ Cu₂HgSiS₄(010) on C2/m As₂Te₃(001)", "family": "junctions of semiconductors and insulators", "design": {"substrate": "As2Te3", "film": "Cu2HgSiS4", "fit": 1}, "method": "One abrupt interface between two stoichiometric slabs in vacuum, at 0 K, with the film strained to the substrate. Indices are on the axes of each space group's standard setting. Each crystal was relaxed beforehand in r²SCAN+rVV10 in VASP. The learned potential PET-MAD ranked its faces and endings, and with D3 chose the arrangement, and but for magnetic metals and some other magnets set the film's thinning and inner displacements and each slab's far face, which DFT holds as they are. r²SCAN+rVV10 in our DFT code (PAW, 480 eV, dipole correction) relaxed up to 6 Å on each side of the interface, and the same atoms of each slab alone, for up to three pairs of endings. The values are those of the pair with the highest work of separation less the cost of its two cuts, which is the potential's less what the bare slabs gain in DFT. Band edges are those of the unstrained bulk crystals in HSE06, plus any spin–orbit shift from r²SCAN in VASP, lined up by the atoms' potentials in each slab's middle, and followed to the interface along any field there.", "check_against_measurements": {"summary": "The valence offsets were compared with published measurements on 103 pairs, whatever face was measured, and the conduction offsets on 40, many of them derived from measured gaps. They were 0.91 and 0.93 eV off (root mean square). Half of the valence offsets were within 0.38 eV, but 19 missed by over 1 eV, and the worst by 3.9 eV. Sorted afterwards, those with a face that is said to be made neutral by a partly filled plane, or with a warning of a field, did no better than predicting no change, and those with a gap of over 6 eV were about 1.2 eV off. The work and the dipole are unchecked. About a fifth of the library was added after this comparison: most of its magnets, ordered alloys and semimetals, every crystal of over 24 atoms, and those with Pr, Nd or a noble gas.", "properties": {"valence offset": {"bar": "missed, with a mean error in a change of 0.92 eV, against a bar of 0.35 and 1.76 for predicting no change", "least_change_taken_as_resolved": "0.95 eV"}, "conduction offset": {"bar": "missed, with a mean error in a change of 0.70 eV, against a bar of 0.35 and 1.42 for predicting no change", "least_change_taken_as_resolved": "0.95 eV"}}}, "known_limit": "Our DFT code often warns that a k-mesh, which is shifted off Γ, lacks the crystal's symmetry. For 107 bulk crystals with that warning, the HSE06 gaps were within 0.1 eV of VASP's. Its effect on the slabs is untested.", "warnings": ["Spin–orbit coupling may close or invert As₂Te₃'s gap, which these edges don't allow for, so they may be out by a few tenths of an eV.", "Nothing tests how far the two crystals would react in time, or whether this interface could be grown. Other faces, endings or oxygen contents can give very different values."], "substrate": {"formula": "As2Te3", "space_group": "C2/m", "lattice_lengths_A": [14.653, 4.022, 10.022], "face": "(001)", "cells_in_the_ending": 1, "outer_planes_before_relaxing": "As, Te at 1.0 Å, Te at 1.5 Å, As at 3.0 Å", "on_the_relaxed_bare_face": "each element's outermost atom lies at a depth of 0.0 Å for As and 0.8 Å for Te", "hse06_gap_eV": 0.67, "r2scan_rvv10_gap_without_spin_orbit_coupling_eV": 0.57, "spin_orbit_coupling_included": true, "bare_ionisation_energy_eV": 4.89, "bare_electron_affinity_eV": 4.23}, "film": {"formula": "Cu2HgSiS4", "space_group": "Pmn2_1", "lattice_lengths_A": [7.58, 6.42, 6.249], "face": "(010)", "cells_in_the_ending": 1, "outer_planes_before_relaxing": "Cu₂S₂, SiS at 0.9 Å, HgS at 1.2 Å", "on_the_relaxed_bare_face": "each element's outermost atom lies at a depth of 0.0 Å for S, 0.9 Å for Cu, 1.1 Å for Si and 1.4 Å for Hg", "note": "The lattice lengths are the unstrained crystal's, and the bare levels the strained film's.", "hse06_gap_eV": 1.64, "r2scan_rvv10_gap_without_spin_orbit_coupling_eV": 0.74, "spin_orbit_coupling_included": true, "bare_ionisation_energy_eV": 5.94, "bare_electron_affinity_eV": 4.3}, "fit": "2 cells of Cu₂HgSiS₄(010) on 3 of As₂Te₃(001), with [10-1] along [1-30], in 88.4 Å² and 218 atoms; the film is strained by −3.3% and −3.5% in the plane and +3.8% along its normal", "values": {"valence_offset_eV": -0.92, "conduction_offset_eV": 0.05, "work_of_separation_J_per_m2": 0.3, "shortest_distance_across_A": 2.42, "interface_dipole_eV": 0.12, "alignment": "between types I and II, as the two conduction edges are nearly level"}, "standard_errors": {}, "definitions": {"valence_offset_eV": "The film's valence edge less the substrate's.", "conduction_offset_eV": "The film's conduction edge less the substrate's.", "work_of_separation_J_per_m2": "The energy to part the interface into two relaxed slabs, with the film still strained.", "shortest_distance_across_A": "The shortest distance between an atom of the substrate and one of the film.", "interface_dipole_eV": "How far joining raises the film's levels against the substrate's, from where a common vacuum level puts them."}, "search": ["the learned potential PET-MAD, with D3's dispersion, relaxed 32 placings, and has a work of separation of 0.34 J/m² for this one", "As₂Te₃ ends, before relaxing and in one cell of its face, in As, Te at 1.0 Å, Te at 1.5 Å, As at 3.0 Å", "Cu₂HgSiS₄ ends, before relaxing and in one cell of its face, in Cu₂S₂, SiS at 0.9 Å, HgS at 1.2 Å"], "other_endings": [], "bonding": "shortest distance across 2.42 Å (Cu–As, the film's atom first); contacts within 1.17 times their covalent radii and 0.7 Å of both atoms' shortest: Cu–As 1.1 per nm² at 2.42 Å", "structure": {"cell_A": [[-6.032, -7.327, 0.0], [6.032, -7.327, 0.0], [0.0, 0.0, 69.12]], "symbols": "As Te Te As Te Te As Te Te As As Te Te As Te Te As Te Te As As Te Te As Te Te As Te Te As As Te Te As Te Te As Te Te As As Te Te As Te Te As Te Te As As Te Te As Te Te As Te Te As As Te Te As Te Te As Te Te As As Te Te As Te Te As Te Te As As Te Te As Te Te As Te Te As S S Cu Cu S Si Hg S S Hg Si S Cu Cu S S S S Cu Cu S Si Hg S S Hg Si S Cu Cu S S S S Cu Cu S Si Hg S S Hg Si S Cu Cu S S S S Cu Cu S Si Hg S S Hg Si S Cu Cu S S S S Cu Cu S Si Hg S S Hg Si S Cu Cu S S S S Cu Cu S Si Hg S S Hg Si S Cu Cu S S S S Cu Cu S Si Hg S S Hg Si S Cu Cu S S S S Cu Cu S Si Hg S S Hg Si S Cu Cu S S", "substrate_atoms": 90, "positions_from_the_learned_potential_A": [[0.01, -0.35, 6.8], [-2.01, -5.22, 7.65], [4.04, -8.75, 8.24], [-0.0, -6.03, 9.62], [0.0, -3.52, 10.72], [-2.01, -7.03, 11.37], [-2.01, -4.5, 12.47], [4.02, -9.21, 13.93], [0.0, -5.41, 14.4], [0.0, -2.97, 15.43], [-2.01, -6.78, 16.68], [-2.01, -4.35, 17.71], [4.02, -7.87, 18.18], [0.0, -5.25, 19.64], [0.0, -2.72, 20.72], [-2.01, -6.23, 21.37], [-2.01, -3.69, 22.46], [4.02, -8.4, 23.92], [0.0, -4.6, 24.39], [0.0, -2.16, 25.42], [-2.01, -5.97, 26.67], [-2.01, -3.54, 27.7], [0.0, -7.06, 28.17], [0.0, -4.44, 29.63], [-0.0, -1.94, 30.74], [-2.05, -5.43, 31.37], [-2.02, -2.93, 32.5], [4.06, -7.6, 34.06], [-0.01, -3.92, 34.43], [-0.02, -1.55, 35.49], [-2.0, -7.68, 6.8], [2.01, -5.22, 7.65], [-4.01, -8.75, 8.24], [4.02, -6.03, 9.62], [-2.01, -10.85, 10.72], [2.01, -7.03, 11.37], [2.01, -4.5, 12.47], [-4.02, -9.21, 13.93], [4.02, -5.41, 14.4], [-2.01, -10.3, 15.43], [2.01, -6.78, 16.68], [2.01, -4.35, 17.71], [-4.02, -7.87, 18.18], [4.02, -5.25, 19.64], [-2.01, -10.05, 20.72], [2.01, -6.23, 21.37], [2.01, -3.69, 22.46], [-4.02, -8.4, 23.92], [-2.01, -11.92, 24.39], [-2.01, -9.49, 25.42], [2.01, -5.97, 26.67], [2.01, -3.54, 27.7], [4.02, -7.06, 28.17], [-2.01, -11.77, 29.63], [-2.07, -9.25, 30.69], [2.05, -5.43, 31.38], [2.02, -2.94, 32.52], [-4.07, -7.62, 34.14], [-1.93, -11.07, 34.38], [-1.82, -8.61, 35.27], [2.03, -7.68, 6.8], [0.0, -12.55, 7.65], [0.01, -8.75, 8.24], [-4.03, -6.03, 9.62], [2.01, -10.85, 10.72], [-0.0, -14.36, 11.37], [-0.0, -11.83, 12.47], [-0.0, -9.21, 13.93], [-4.02, -5.41, 14.4], [2.01, -10.3, 15.43], [-0.0, -14.11, 16.68], [0.0, -11.68, 17.71], [0.0, -7.87, 18.18], [-4.02, -5.25, 19.64], [2.01, -10.05, 20.72], [0.0, -13.55, 21.37], [-0.0, -11.02, 22.46], [-0.0, -8.4, 23.92], [2.01, -11.92, 24.39], [2.01, -9.49, 25.42], [-0.0, -13.3, 26.67], [0.0, -10.87, 27.7], [-4.02, -7.06, 28.17], [2.01, -11.77, 29.63], [2.05, -9.24, 30.68], [0.0, -12.79, 31.34], [-0.0, -10.27, 32.4], [-0.02, -7.53, 33.58], [1.93, -11.05, 34.38], [1.82, -8.57, 35.22], [-0.3, -9.58, 62.32], [-0.29, -13.55, 62.3], [-2.29, -9.74, 61.41], [3.74, -6.09, 61.4], [-3.49, -7.91, 61.61], [0.44, -7.9, 61.25], [0.33, -4.23, 60.88], [2.88, -4.25, 60.58], [0.04, -7.91, 59.11], [-2.5, -7.91, 59.13], [-2.53, -11.57, 58.55], [-0.41, -11.58, 58.45], [0.53, -2.33, 57.72], [0.52, -6.18, 57.72], [-3.26, -9.84, 57.56], [2.76, -5.97, 57.56], [-0.24, -9.57, 55.56], [-0.24, -13.58, 55.56], [-2.47, -9.8, 55.44], [3.56, -6.03, 55.44], [-3.4, -7.91, 54.63], [0.52, -7.91, 54.47], [0.54, -4.25, 54.21], [3.05, -4.25, 54.09], [0.03, -7.91, 52.38], [-2.48, -7.91, 52.27], [-2.5, -11.58, 52.01], [-0.38, -11.58, 51.85], [0.55, -2.36, 51.04], [0.54, -6.14, 51.04], [-3.25, -9.91, 50.92], [2.78, -5.91, 50.92], [-0.24, -9.57, 48.9], [-0.24, -13.58, 48.9], [-2.47, -9.8, 48.78], [3.56, -6.03, 48.78], [-3.4, -7.91, 47.97], [0.52, -7.91, 47.81], [0.54, -4.25, 47.55], [3.05, -4.25, 47.43], [0.03, -7.91, 45.72], [-2.48, -7.91, 45.61], [-2.5, -11.58, 45.35], [-0.38, -11.58, 45.19], [0.55, -2.36, 44.38], [0.54, -6.14, 44.37], [-3.25, -9.91, 44.26], [2.78, -5.91, 44.26], [-0.22, -9.64, 42.22], [-0.2, -13.47, 42.22], [-2.46, -9.87, 42.12], [3.59, -6.0, 42.13], [-3.41, -7.95, 41.38], [0.51, -7.9, 41.25], [0.62, -4.22, 40.86], [3.13, -4.27, 40.67], [-0.08, -7.86, 39.19], [-2.63, -7.78, 39.0], [-2.56, -11.52, 38.53], [-0.47, -11.49, 38.05], [0.5, -2.16, 37.8], [0.76, -6.02, 38.35], [-3.34, -9.79, 37.6], [2.74, -5.85, 37.42], [-0.3, -2.25, 62.32], [-0.29, -6.22, 62.3], [3.74, -9.74, 61.41], [-2.29, -6.09, 61.4], [2.54, -7.91, 61.61], [0.44, -0.58, 61.25], [0.33, -11.55, 60.88], [-3.15, -4.25, 60.58], [0.04, -0.58, 59.11], [3.53, -7.91, 59.13], [-2.53, -4.25, 58.55], [-0.41, -4.25, 58.45], [0.53, -9.65, 57.72], [0.52, -13.5, 57.72], [2.77, -9.84, 57.56], [-3.27, -5.97, 57.56], [-0.24, -2.24, 55.56], [-0.24, -6.25, 55.56], [3.56, -9.8, 55.44], [-2.47, -6.03, 55.44], [2.63, -7.91, 54.63], [-5.51, -7.91, 54.47], [0.54, -11.57, 54.21], [-2.99, -4.25, 54.09], [0.03, -0.59, 52.38], [3.56, -7.91, 52.27], [-2.5, -4.25, 52.01], [-0.38, -4.25, 51.85], [0.55, -9.69, 51.04], [0.54, -13.47, 51.04], [2.78, -9.91, 50.92], [-3.26, -5.91, 50.92], [-0.24, -2.24, 48.9], [-0.24, -6.25, 48.9], [3.56, -9.8, 48.78], [-2.47, -6.03, 48.78], [2.63, -7.91, 47.97], [-5.51, -7.91, 47.81], [0.54, -11.57, 47.55], [-2.99, -4.25, 47.43], [0.03, -0.59, 45.72], [3.56, -7.91, 45.61], [-2.5, -4.25, 45.35], [-0.38, -4.25, 45.19], [0.55, -9.69, 44.38], [0.54, -13.47, 44.37], [2.78, -9.91, 44.26], [-3.26, -5.91, 44.26], [-0.25, -2.26, 42.25], [-0.24, -6.2, 42.26], [3.54, -9.84, 42.11], [-2.48, -6.04, 42.13], [2.63, -7.91, 41.38], [-5.52, -7.88, 41.24], [0.51, -11.53, 40.59], [-2.98, -4.28, 40.79], [-0.07, -0.48, 39.19], [3.42, -7.67, 39.01], [-2.47, -4.21, 38.71], [-0.36, -4.13, 38.45], [0.76, -9.71, 38.35], [0.78, -13.27, 38.37], [2.87, -9.81, 37.72], [-3.2, -5.82, 37.53]], "relaxed_positions_A": [[0.01, -0.35, 6.8], [-2.01, -5.22, 7.65], [4.04, -8.75, 8.24], [-0.0, -6.03, 9.62], [0.0, -3.52, 10.72], [-2.01, -7.03, 11.37], [-2.01, -4.5, 12.47], [4.02, -9.21, 13.93], [0.0, -5.41, 14.4], [0.0, -2.97, 15.43], [-2.01, -6.78, 16.68], [-2.01, -4.35, 17.71], [4.02, -7.87, 18.18], [0.0, -5.25, 19.64], [0.0, -2.72, 20.72], [-2.01, -6.23, 21.37], [-2.01, -3.69, 22.46], [4.02, -8.4, 23.92], [0.0, -4.6, 24.39], [0.0, -2.16, 25.42], [-2.01, -5.97, 26.67], [-2.01, -3.54, 27.7], [0.0, -7.06, 28.17], [0.0, -4.44, 29.63], [0.0, -1.95, 30.77], [-2.05, -5.44, 31.36], [-2.02, -2.97, 32.49], [4.08, -7.62, 33.95], [-0.01, -3.95, 34.43], [-0.01, -1.57, 35.42], [-2.0, -7.68, 6.8], [2.01, -5.22, 7.65], [-4.01, -8.75, 8.24], [4.02, -6.03, 9.62], [-2.01, -10.85, 10.72], [2.01, -7.03, 11.37], [2.01, -4.5, 12.47], [-4.02, -9.21, 13.93], [4.02, -5.41, 14.4], [-2.01, -10.3, 15.43], [2.01, -6.78, 16.68], [2.01, -4.35, 17.71], [-4.02, -7.87, 18.18], [4.02, -5.25, 19.64], [-2.01, -10.05, 20.72], [2.01, -6.23, 21.37], [2.01, -3.69, 22.46], [-4.02, -8.4, 23.92], [-2.01, -11.92, 24.39], [-2.01, -9.49, 25.42], [2.01, -5.97, 26.67], [2.01, -3.54, 27.7], [4.02, -7.06, 28.17], [-2.01, -11.77, 29.63], [-2.06, -9.26, 30.72], [2.05, -5.44, 31.36], [2.02, -2.98, 32.49], [-4.06, -7.64, 34.03], [-1.94, -11.09, 34.38], [-1.84, -8.62, 35.21], [2.03, -7.68, 6.8], [0.0, -12.55, 7.65], [0.01, -8.75, 8.24], [-4.03, -6.03, 9.62], [2.01, -10.85, 10.72], [-0.0, -14.36, 11.37], [0.0, -11.83, 12.47], [0.0, -9.21, 13.93], [-4.02, -5.41, 14.4], [2.01, -10.3, 15.43], [0.0, -14.11, 16.68], [0.0, -11.68, 17.71], [0.0, -7.87, 18.18], [-4.02, -5.25, 19.64], [2.01, -10.05, 20.72], [0.0, -13.55, 21.37], [0.0, -11.02, 22.46], [0.0, -8.4, 23.92], [2.01, -11.92, 24.39], [2.01, -9.49, 25.42], [0.0, -13.3, 26.67], [0.0, -10.87, 27.7], [-4.02, -7.06, 28.17], [2.01, -11.77, 29.63], [2.06, -9.26, 30.71], [0.01, -12.79, 31.33], [0.0, -10.3, 32.43], [-0.02, -7.56, 33.51], [1.94, -11.05, 34.38], [1.86, -8.56, 35.15], [-0.28, -9.56, 62.34], [-0.28, -13.53, 62.33], [-2.28, -9.72, 61.43], [3.75, -6.07, 61.43], [-3.47, -7.89, 61.63], [0.46, -7.88, 61.27], [0.34, -4.21, 60.91], [2.89, -4.23, 60.6], [0.05, -7.89, 59.14], [-2.49, -7.89, 59.15], [-2.52, -11.55, 58.57], [-0.39, -11.56, 58.48], [0.54, -2.31, 57.75], [0.53, -6.16, 57.74], [-3.25, -9.82, 57.59], [2.78, -5.95, 57.58], [-0.23, -9.55, 55.59], [-0.23, -13.56, 55.58], [-2.46, -9.78, 55.47], [3.57, -6.01, 55.46], [-3.39, -7.89, 54.66], [0.53, -7.89, 54.49], [0.55, -4.23, 54.24], [3.06, -4.23, 54.12], [0.04, -7.89, 52.41], [-2.46, -7.89, 52.3], [-2.48, -11.56, 52.04], [-0.37, -11.56, 51.87], [0.56, -2.34, 51.07], [0.55, -6.12, 51.06], [-3.24, -9.9, 50.95], [2.79, -5.89, 50.95], [-0.23, -9.55, 48.93], [-0.23, -13.56, 48.92], [-2.46, -9.78, 48.81], [3.57, -6.01, 48.8], [-3.39, -7.89, 48.0], [0.53, -7.89, 47.83], [0.55, -4.23, 47.57], [3.06, -4.23, 47.46], [0.04, -7.89, 45.75], [-2.46, -7.89, 45.64], [-2.48, -11.56, 45.37], [-0.37, -11.56, 45.21], [0.56, -2.34, 44.41], [0.55, -6.12, 44.4], [-3.24, -9.9, 44.28], [2.79, -5.89, 44.28], [-0.21, -9.62, 42.25], [-0.2, -13.48, 42.25], [-2.46, -9.83, 42.13], [3.59, -6.0, 42.15], [-3.4, -7.93, 41.38], [0.52, -7.89, 41.26], [0.6, -4.21, 40.87], [3.12, -4.25, 40.7], [-0.07, -7.84, 39.2], [-2.62, -7.83, 38.98], [-2.58, -11.52, 38.56], [-0.49, -11.5, 38.07], [0.46, -2.14, 37.72], [0.73, -5.97, 38.35], [-3.36, -9.8, 37.61], [2.74, -5.87, 37.46], [-0.28, -2.23, 62.34], [-0.28, -6.2, 62.33], [3.75, -9.72, 61.43], [-2.28, -6.07, 61.43], [2.56, -7.89, 61.63], [0.46, -0.56, 61.27], [0.34, -11.53, 60.91], [-3.14, -4.23, 60.6], [0.05, -0.56, 59.14], [3.55, -7.89, 59.15], [-2.52, -4.23, 58.57], [-0.39, -4.23, 58.48], [0.54, -9.63, 57.75], [0.53, -13.48, 57.74], [2.78, -9.82, 57.59], [-3.26, -5.95, 57.58], [-0.23, -2.22, 55.59], [-0.23, -6.23, 55.58], [3.57, -9.78, 55.47], [-2.46, -6.01, 55.46], [2.65, -7.89, 54.66], [-5.5, -7.89, 54.49], [0.55, -11.55, 54.24], [-2.97, -4.23, 54.12], [0.04, -0.57, 52.41], [3.57, -7.89, 52.3], [-2.48, -4.23, 52.04], [-0.37, -4.23, 51.87], [0.56, -9.67, 51.07], [0.55, -13.45, 51.06], [2.79, -9.9, 50.95], [-3.24, -5.89, 50.95], [-0.23, -2.22, 48.93], [-0.23, -6.23, 48.92], [3.57, -9.78, 48.81], [-2.46, -6.01, 48.8], [2.65, -7.89, 48.0], [-5.5, -7.89, 47.83], [0.55, -11.55, 47.57], [-2.97, -4.23, 47.46], [0.04, -0.57, 45.75], [3.57, -7.89, 45.64], [-2.48, -4.23, 45.37], [-0.37, -4.23, 45.21], [0.56, -9.67, 44.41], [0.55, -13.45, 44.4], [2.79, -9.9, 44.28], [-3.24, -5.89, 44.28], [-0.24, -2.25, 42.28], [-0.23, -6.2, 42.29], [3.56, -9.82, 42.12], [-2.47, -6.02, 42.14], [2.63, -7.9, 41.38], [-5.51, -7.88, 41.26], [0.48, -11.54, 40.61], [-3.01, -4.27, 40.83], [-0.05, -0.49, 39.2], [3.45, -7.7, 38.99], [-2.49, -4.21, 38.74], [-0.38, -4.1, 38.49], [0.72, -9.72, 38.37], [0.76, -13.26, 38.37], [2.84, -9.82, 37.74], [-3.2, -5.83, 37.56]], "largest_force_eV_per_A": 0.016}, "run_times": ["structure search with the learned potential PET-MAD and D3 (218 atoms): 359 s on 16 vCPUs (AMD EPYC).", "r²SCAN+rVV10 potentials and edges of a bulk crystal in our DFT code, 2 runs (10 to 16 atoms): 6 to 8 s each on 16 vCPUs (AMD EPYC).", "HSE06 band edges of a bulk crystal in our DFT code, 2 runs (10 to 16 atoms): 9 to 19 s each on 16 vCPUs (AMD EPYC).", "r²SCAN+rVV10 relaxation of a slab in our DFT code, 3 runs (90 to 218 atoms): 167 to 2,265 s each on 16 vCPUs (Intel Xeon).", "r²SCAN+rVV10 single point of a slab in our DFT code, 3 runs (90 to 218 atoms): 87 to 527 s each on 16 vCPUs (AMD EPYC, Intel Xeon)."]}